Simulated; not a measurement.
{"formula": "Hf2Zn3Al", "space_group": "Fmmm", "property": "plasma frequency and Fermi velocity", "method": {"name": "r²SCAN", "program": "The DFT code and BoltzTraP2 26.3.1", "known_error": "In our tests on 28 metals, its plasma frequencies missed the measured ones by 13% in the median and were mostly too high, most of all in the magnets Fe and FeSn, at 1.7 and 2.6 times the measured."}, "notes": ["BoltzTraP2 interpolated the bands from 9667 irreducible k-points. The sums over the Fermi surface are at 300 K, without spin–orbit coupling. The plasma frequency is Drude's, unscreened. All electrons are taken to have one mean free path λ, which isn't calculated. Correlations that make electrons heavier are left out."], "values": {"plasma_frequency_eV": 3.77, "rms_fermi_velocity_1e5_m_per_s": 4.83, "resistivity_times_mean_free_path_1e-16_ohm_m2": 17.6, "lowest_plasma_frequency_eV": 3.5, "highest_plasma_frequency_eV": 4.17, "resistivity_times_mean_free_path_along_best_axis_1e-16_ohm_m2": 15.5, "resistivity_times_mean_free_path_along_worst_axis_1e-16_ohm_m2": 19.2}, "structure": {"cell": {"a": 6.294, "b": 8.579, "c": 14.857}, "sites": [["Hf", "8f", 0.25, 0.25, 0.25], ["Hf", "8g", 0.2484, 0, 0], ["Zn", "8i", 0, 0, 0.1655], ["Zn", "16m", 0, 0.2483, 0.0827], ["Al", "8i", 0, 0, 0.3335]], "relaxed_in": "r²SCAN", "starting_structure": "a guess, made by putting other elements into a known structure and scaling its cell"}, "ground_state": {"method": "r²SCAN", "program": "dft", "energy_above_hull_meV_per_atom": 9, "magnetic_order": "none"}, "notes_on_the_results": {"notes": ["The plasma frequency is 4.17 eV along a, 3.60 along c and 3.50 along b, with a root mean square of 3.77. On their own k-mesh, these sums have 0.39 states per eV and atom at the Fermi level.", "The resistivity times λ is 15.5 × 10⁻¹⁶ Ω m² along a, 18.6 along c and 19.2 along b, with a harmonic mean of 17.6."]}, "run_times": {"this_property": ["r²SCAN single point with band energies, 16 runs (12 atoms, 240 k-points): from 9 s (bands at 77 k-points) to 2.5 min (bands at 1,933 k-points) on 16 vCPUs (Intel Xeon), summing to 18 min.", "BoltzTraP2, band interpolation and Boltzmann transport, 4 runs (12 atoms, 7 bands): from 4 s (77 irreducible k-points) to 18 s (1,240 irreducible k-points) on 4 vCPUs (AMD EPYC), summing to 32 s.", "BoltzTraP2, band interpolation and Boltzmann transport, 2 runs (12 atoms, 7 bands): 59 s (3,564 irreducible k-points) and 6.2 min (9,667 irreducible k-points) on 32 vCPUs (AMD EPYC).", "Together these used 8.6 vCPU-hours."]}}